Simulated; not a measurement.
{"series": "The Σ3 (112)[1-10] symmetric tilt boundary in fluorite crystals", "what_changes": "the crystal", "about": "These values are gathered from the members' own records, and the series may have further members that aren't given here. A pair of members is compared in the methods that have both. The methods disagree on it if two put it in opposite orders, each by more than any stated margin, and it's otherwise too close to tell if one is within that margin. Signs are counted likewise. A percentage is null where the mean size is within the margin. Agreement between methods doesn't show that they're right.", "quantities": [{"quantity": "the boundary's energy, in J/m²", "methods_and_checks": ["DFT at 0 K in the DFT code, on the lowest form that a search with potentials found, but for any that was set aside. r²SCAN relaxed it, and PBEsol and RPBE are single points, scaled to their own bulk volumes. The boundary has the crystal's own composition. The parted faces keep the boundary's repeat, with no larger reconstruction, and may keep part of the boundary. A larger repeat or a further search may find a weaker cut. Our energies of conducting compounds' boundaries have no lab check, as we found no usable measurement."], "members": [{"member": "CoSi2", "note": "So one of another composition may be lower.", "r²SCAN": 0.712, "PBEsol": 0.655, "RPBE": 0.57}, {"member": "NiSi2", "r²SCAN": 0.637, "PBEsol": 0.587, "RPBE": 0.526}], "agreement": {"margin": 0.02, "all methods": {"on_each_member's_sign": {"agree": 2, "disagree": 0}, "on_each_pair's_order": {"agree": 1, "disagree": 0}}, "PBEsol against r²SCAN": {"on_each_member's_sign": {"agree": 2, "disagree": 0}, "on_each_pair's_order": {"agree": 1, "disagree": 0}, "mean_difference": -0.0535, "mean_absolute_difference_as_percent_of_the_mean_size": 7.9, "mean_absolute_difference_in_changes_between_members_as_percent_of_their_mean_size": 9.3}, "RPBE against r²SCAN": {"on_each_member's_sign": {"agree": 2, "disagree": 0}, "on_each_pair's_order": {"agree": 1, "disagree": 0}, "mean_difference": -0.127, "mean_absolute_difference_as_percent_of_the_mean_size": 18.8, "mean_absolute_difference_in_changes_between_members_as_percent_of_their_mean_size": 41.3}}}, {"quantity": "the work of separation, in J/m²", "methods_and_checks": ["DFT at 0 K in the DFT code, on the lowest form that a search with potentials found, but for any that was set aside. r²SCAN relaxed it, and PBEsol and RPBE are single points, scaled to their own bulk volumes. The boundary has the crystal's own composition. The parted faces keep the boundary's repeat, with no larger reconstruction, and may keep part of the boundary. A larger repeat or a further search may find a weaker cut. Our energies of conducting compounds' boundaries have no lab check, as we found no usable measurement."], "members": [{"member": "CoSi2", "note": "So one of another composition may be lower.", "r²SCAN": 3.52, "PBEsol": 3.69, "RPBE": 2.79}, {"member": "NiSi2", "r²SCAN": 2.19, "PBEsol": 2.47, "RPBE": 1.7}], "agreement": {"margin": 0.04, "all methods": {"on_each_member's_sign": {"agree": 2, "disagree": 0}, "on_each_pair's_order": {"agree": 1, "disagree": 0}}, "PBEsol against r²SCAN": {"on_each_member's_sign": {"agree": 2, "disagree": 0}, "on_each_pair's_order": {"agree": 1, "disagree": 0}, "mean_difference": 0.225, "mean_absolute_difference_as_percent_of_the_mean_size": 7.9, "mean_absolute_difference_in_changes_between_members_as_percent_of_their_mean_size": 8.3}, "RPBE against r²SCAN": {"on_each_member's_sign": {"agree": 2, "disagree": 0}, "on_each_pair's_order": {"agree": 1, "disagree": 0}, "mean_difference": -0.61, "mean_absolute_difference_as_percent_of_the_mean_size": 21.4, "mean_absolute_difference_in_changes_between_members_as_percent_of_their_mean_size": 18.0}}}, {"quantity": "the excess volume, in Å³/Å²", "methods_and_checks": ["DFT at 0 K in the DFT code, on the lowest form that a search with potentials found, but for any that was set aside. r²SCAN relaxed it, and PBEsol and RPBE are single points, scaled to their own bulk volumes. The boundary has the crystal's own composition. The parted faces keep the boundary's repeat, with no larger reconstruction, and may keep part of the boundary. A larger repeat or a further search may find a weaker cut. Our energies of conducting compounds' boundaries have no lab check, as we found no usable measurement."], "members": [{"member": "CoSi2", "note": "So one of another composition may be lower.", "r²SCAN": 0.14}, {"member": "NiSi2", "r²SCAN": 0.15}]}]}